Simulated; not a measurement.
{"series": "Diffusion of Ru along the Σ7 (321)[-111] symmetric tilt boundary of metals", "what_changes": "the host", "about": "These values are gathered from the members' own records, and the series may have further members that aren't given here. A pair of members is compared in the methods that have both. The methods disagree on it if two put it in opposite orders, each by more than any stated margin, and it's otherwise too close to tell if one is within that margin. Signs are counted likewise. A percentage is null where the mean size is within the margin. Agreement between methods doesn't show that they're right.", "quantities": [{"quantity": "activation energy in the easiest direction, in eV", "methods_and_checks": ["r²SCAN forms and saddles in the DFT code, from a learned potential's search, with the other methods as single points on those structures, scaled to their own lattices. They're at 0 K, with one defect in a small periodic cell. Each activation energy counts from the lowest state in its own cell, so a boundary that binds the mover can have a higher one than the crystal and still carry more. H, B, C, N and O were made to travel only as interstitials. This sort missed its lab check, of activation energies in metals. Differences between guests in one metal were off by 0.41 eV, or 148% of their measured size. Differences between metals' self-diffusion were off by 0.50 eV, or 54% of their measured size. Most guests' measurements are of the triple product, which includes segregation, and were compared with the route's top over the guest in the perfect crystal. The median of three of our higher-energy boundaries stood for a polycrystal. Each was taken in its easiest direction, though a real polycrystal needs the harder ones too."], "members": [{"member": "Cu (fcc)", "r²SCAN": 1.38, "PBEsol": 1.45, "RPBE": 1.15}, {"member": "Mo (bcc)", "r²SCAN": 1.81, "PBEsol": 1.82, "RPBE": 1.67}, {"member": "Rh (fcc)", "r²SCAN": 2.06, "PBEsol": 2.19, "RPBE": 1.87}, {"member": "Ir (fcc)", "r²SCAN": 2.93, "PBEsol": 3.09, "RPBE": 2.7}], "agreement": {"margin": 0.05, "all methods": {"on_each_member's_sign": {"agree": 4, "disagree": 0}, "on_each_pair's_order": {"agree": 6, "disagree": 0}}, "PBEsol against r²SCAN": {"on_each_member's_sign": {"agree": 4, "disagree": 0}, "on_each_pair's_order": {"agree": 6, "disagree": 0}, "mean_difference": 0.0925, "mean_absolute_difference_as_percent_of_the_mean_size": 4.5, "mean_absolute_difference_in_changes_between_members_as_percent_of_their_mean_size": 10.4}, "RPBE against r²SCAN": {"on_each_member's_sign": {"agree": 4, "disagree": 0}, "on_each_pair's_order": {"agree": 6, "disagree": 0}, "mean_difference": -0.198, "mean_absolute_difference_as_percent_of_the_mean_size": 9.7, "mean_absolute_difference_in_changes_between_members_as_percent_of_their_mean_size": 6.3}}}, {"quantity": "segregation energy of the lowest state, in eV (negative where it's bound)", "methods_and_checks": ["r²SCAN forms and saddles in the DFT code, from a learned potential's search, with the other methods as single points on those structures, scaled to their own lattices. They're at 0 K, with one defect in a small periodic cell. Each activation energy counts from the lowest state in its own cell, so a boundary that binds the mover can have a higher one than the crystal and still carry more. H, B, C, N and O were made to travel only as interstitials. This sort missed its lab check, of activation energies in metals. Differences between guests in one metal were off by 0.41 eV, or 148% of their measured size. Differences between metals' self-diffusion were off by 0.50 eV, or 54% of their measured size. Most guests' measurements are of the triple product, which includes segregation, and were compared with the route's top over the guest in the perfect crystal. The median of three of our higher-energy boundaries stood for a polycrystal. Each was taken in its easiest direction, though a real polycrystal needs the harder ones too."], "members": [{"member": "Cu (fcc)", "r²SCAN": -0.15, "PBEsol": -0.14, "RPBE": -0.05}, {"member": "Mo (bcc)", "r²SCAN": -0.97, "PBEsol": -0.93, "RPBE": -0.89}, {"member": "Rh (fcc)", "note": "For Ru in place of Rh, with one Rh vacancy, in the perfect crystal: the final single point at its highest point in any direction is magnetic, which lowers it by 0.15 eV in r²SCAN, and it wasn't relaxed in that state.", "r²SCAN": -0.05, "PBEsol": -0.03, "RPBE": -0.04}, {"member": "Ir (fcc)", "note": "For Ru in place of Ir, with one Ir vacancy, in the perfect crystal: the final single point at its highest point in any direction is magnetic, which lowers it by 0.11 eV in r²SCAN, and it wasn't relaxed in that state.", "r²SCAN": -0.03, "PBEsol": -0.03, "RPBE": -0.02}], "agreement": {"margin": 0.05, "all methods": {"on_each_member's_sign": {"agree": 1, "disagree": 0, "too_close_to_tell": 3}, "on_each_pair's_order": {"agree": 3, "disagree": 0, "too_close_to_tell": 3}}, "PBEsol against r²SCAN": {"on_each_member's_sign": {"agree": 2, "disagree": 0, "too_close_to_tell": 2}, "on_each_pair's_order": {"agree": 5, "disagree": 0, "too_close_to_tell": 1}, "mean_difference": 0.0175, "mean_absolute_difference_as_percent_of_the_mean_size": 5.8, "mean_absolute_difference_in_changes_between_members_as_percent_of_their_mean_size": 4.5}, "RPBE against r²SCAN": {"on_each_member's_sign": {"agree": 1, "disagree": 0, "too_close_to_tell": 3}, "on_each_pair's_order": {"agree": 3, "disagree": 0, "too_close_to_tell": 3}, "mean_difference": 0.05, "mean_absolute_difference_as_percent_of_the_mean_size": 16.7, "mean_absolute_difference_in_changes_between_members_as_percent_of_their_mean_size": 11.6}}}, {"quantity": "activation energy in the easiest direction less the perfect crystal's, in eV", "methods_and_checks": ["r²SCAN forms and saddles in the DFT code, from a learned potential's search, with the other methods as single points on those structures, scaled to their own lattices. They're at 0 K, with one defect in a small periodic cell. Each activation energy counts from the lowest state in its own cell, so a boundary that binds the mover can have a higher one than the crystal and still carry more. H, B, C, N and O were made to travel only as interstitials. This sort missed its lab check, of activation energies in metals. Differences between guests in one metal were off by 0.41 eV, or 148% of their measured size. Differences between metals' self-diffusion were off by 0.50 eV, or 54% of their measured size. Most guests' measurements are of the triple product, which includes segregation, and were compared with the route's top over the guest in the perfect crystal. The median of three of our higher-energy boundaries stood for a polycrystal. Each was taken in its easiest direction, though a real polycrystal needs the harder ones too."], "members": [{"member": "Cu (fcc)", "r²SCAN": -1.01, "PBEsol": -1.12, "RPBE": -1.05}, {"member": "Mo (bcc)", "r²SCAN": -2.11, "PBEsol": -1.93, "RPBE": -1.83}, {"member": "Rh (fcc)", "note": "For Ru in place of Rh, with one Rh vacancy, in the perfect crystal: the final single point at its highest point in any direction is magnetic, which lowers it by 0.15 eV in r²SCAN, and it wasn't relaxed in that state.", "r²SCAN": -1.86, "PBEsol": -2.25, "RPBE": -1.89}, {"member": "Ir (fcc)", "note": "For Ru in place of Ir, with one Ir vacancy, in the perfect crystal: the final single point at its highest point in any direction is magnetic, which lowers it by 0.11 eV in r²SCAN, and it wasn't relaxed in that state.", "r²SCAN": -1.49, "PBEsol": -1.81, "RPBE": -1.56}], "agreement": {"margin": 0.05, "all methods": {"on_each_member's_sign": {"agree": 4, "disagree": 0}, "on_each_pair's_order": {"agree": 5, "disagree": 1}}, "PBEsol against r²SCAN": {"on_each_member's_sign": {"agree": 4, "disagree": 0}, "on_each_pair's_order": {"agree": 5, "disagree": 1}, "mean_difference": -0.16, "mean_absolute_difference_as_percent_of_the_mean_size": 15.5, "mean_absolute_difference_in_changes_between_members_as_percent_of_their_mean_size": 52.3}, "RPBE against r²SCAN": {"on_each_member's_sign": {"agree": 4, "disagree": 0}, "on_each_pair's_order": {"agree": 5, "disagree": 1}, "mean_difference": 0.035, "mean_absolute_difference_as_percent_of_the_mean_size": 6.5, "mean_absolute_difference_in_changes_between_members_as_percent_of_their_mean_size": 28.9}}}, {"quantity": "activation energy of that mover's dilute flux in the easiest direction less the perfect crystal's, in eV (with the segregation energy counted)", "methods_and_checks": ["r²SCAN forms and saddles in the DFT code, from a learned potential's search, with the other methods as single points on those structures, scaled to their own lattices. They're at 0 K, with one defect in a small periodic cell. Each activation energy counts from the lowest state in its own cell, so a boundary that binds the mover can have a higher one than the crystal and still carry more. H, B, C, N and O were made to travel only as interstitials. This sort missed its lab check, of activation energies in metals. Differences between guests in one metal were off by 0.41 eV, or 148% of their measured size. Differences between metals' self-diffusion were off by 0.50 eV, or 54% of their measured size. Most guests' measurements are of the triple product, which includes segregation, and were compared with the route's top over the guest in the perfect crystal. The median of three of our higher-energy boundaries stood for a polycrystal. Each was taken in its easiest direction, though a real polycrystal needs the harder ones too."], "members": [{"member": "Cu (fcc)", "r²SCAN": -1.16, "PBEsol": -1.26, "RPBE": -1.1}, {"member": "Mo (bcc)", "r²SCAN": -3.09, "PBEsol": -2.86, "RPBE": -2.72}, {"member": "Rh (fcc)", "note": "For Ru in place of Rh, with one Rh vacancy, in the perfect crystal: the final single point at its highest point in any direction is magnetic, which lowers it by 0.15 eV in r²SCAN, and it wasn't relaxed in that state.", "r²SCAN": -1.91, "PBEsol": -2.28, "RPBE": -1.93}, {"member": "Ir (fcc)", "note": "For Ru in place of Ir, with one Ir vacancy, in the perfect crystal: the final single point at its highest point in any direction is magnetic, which lowers it by 0.11 eV in r²SCAN, and it wasn't relaxed in that state.", "r²SCAN": -1.51, "PBEsol": -1.84, "RPBE": -1.58}], "agreement": {"margin": 0.05, "all methods": {"on_each_member's_sign": {"agree": 4, "disagree": 0}, "on_each_pair's_order": {"agree": 6, "disagree": 0}}, "PBEsol against r²SCAN": {"on_each_member's_sign": {"agree": 4, "disagree": 0}, "on_each_pair's_order": {"agree": 6, "disagree": 0}, "mean_difference": -0.143, "mean_absolute_difference_as_percent_of_the_mean_size": 13.4, "mean_absolute_difference_in_changes_between_members_as_percent_of_their_mean_size": 32.8}, "RPBE against r²SCAN": {"on_each_member's_sign": {"agree": 4, "disagree": 0}, "on_each_pair's_order": {"agree": 6, "disagree": 0}, "mean_difference": 0.085, "mean_absolute_difference_as_percent_of_the_mean_size": 6.8, "mean_absolute_difference_in_changes_between_members_as_percent_of_their_mean_size": 22.6}}}]}